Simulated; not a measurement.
{"formula": "Y5Bi3S", "space_group": "P6_3/mcm", "property": "orbital make-up of the electronic states", "method": {"name": "r²SCAN+rVV10, with Löwdin's projections of the states", "program": "our DFT code", "known_error": "In our tests on 61 crystals, our DFT code and VASP agreed within 0.05 eV on a centre and 1 point on a share nine times in ten, but another choice of orbitals often changes a share by 10 to 60% of itself, and typically moves a centre by 0.1 eV, or by 0.3 for an early metal's d and 0.7 for a metal's p."}, "notes": ["Our DFT code projects the states on free atoms' orbitals, made orthogonal by Löwdin's method, and our own script averages over energy, so counts and shares are approximate.", "A shell's centre is the mean energy of the middle 80% of its filled states, over all its element's atoms, and its marks are the means around their 10% and 90% points. Its count includes its share of the bonds, so a formally empty shell has one too.", "Energies are from the Fermi level, and states are counted down to −17 eV. A shell may have gaps between its marks, so its centre is a mean and needn't be a level. Weight in a distant band can pull a mark far out, and the centre too.", "Densities of states are of both spins, and are converged to about 5%, except beside narrow peaks and in dips. Those at the Fermi level are averaged over about 0.1 eV, so beside a steep edge they take in its tail.", "The rest of the states lies in shells that aren't named, such as most elements' outer s, or in no orbital, as between the atoms. Most metals' empty p shells aren't projected on, so their neighbours' counts and shares take in part of that weight.", "The d shell of Y is wide enough to take in part of the neighbours' states, so its weight in the filled states and at the Fermi level can be too high.", "These states are calculated without spin–orbit coupling, which would split Bi 6p."], "caution": "The crystal's structure or ground state is in some doubt; see the notes after the results.", "values": {"filled_shells": {"Y 4d": {"electrons_per_atom": 2.2, "centre_eV": -2.41, "lower_mark_eV": null, "upper_mark_eV": -0.2}, "Bi 6s": {"electrons_per_atom": 1.6, "centre_eV": -11.54, "lower_mark_eV": -12.0, "upper_mark_eV": -10.4}, "Bi 6p": {"electrons_per_atom": 3.7, "centre_eV": -3.13, "lower_mark_eV": -4.6, "upper_mark_eV": -1.8}, "S 3p": {"electrons_per_atom": 4.7, "centre_eV": -4.97, "lower_mark_eV": -6.0, "upper_mark_eV": -3.0}}, "states_at_the_fermi_level_per_eV_per_atom": 0.55, "mean_states_per_eV_per_atom_in_ranges_from_the_fermi_level": {"−1.5 to 0 eV": 0.32, "−0.3 to 0 eV": 0.77, "0 to 0.3 eV": 0.49, "0 to 1.5 eV": 0.57}, "shares_at_the_fermi_level_percent": {"Y 4d": 86, "Bi 6p": 5, "S 3p": 1, "the rest": 7}, "states_at_the_fermi_level_per_eV_per_atom_of_its_element": {"Y 4d": 0.86, "Bi 6s": 0.007, "Bi 6p": 0.084, "S 3p": 0.04}}, "structure": {"cell": {"a": 9.115, "c": 6.565}, "sites": [["Y", "4d", "1/3", "2/3", 0], ["Y", "6g", 0.2484, 0, 0.25], ["Bi", "6g", 0.6045, 0, 0.25], ["S", "2b", 0, 0, 0]], "relaxed_in": "r²SCAN+rVV10", "starting_structure": "a guess, made by putting other elements into another crystal's structure, and relaxing or resizing it with learned potentials"}, "ground_state": {"method": "r²SCAN+rVV10", "program": "our DFT code", "energy_above_hull_meV_per_atom": 0, "magnetic_order": "antiferromagnetic", "kind_of_order_is_decided_in_this_method": false}, "notes_on_the_results": {"notes": ["Part of Y 4d lies far down, among the s bands, which pull its lower mark down to −8.0 eV, so that isn't given as a value.", "Within 1.5 eV of the Fermi level the density of states, per eV and atom and averaged over about 0.1 eV, is highest (0.79) at −0.20 eV. Within 1.5 eV of the Fermi level it is lowest (0.043) at −1.10 eV.", "The remaining notes are on the crystal's structure and ground state.", "The magnetic order is undecided, since the lowest states are too close to rank with confidence. DFT often gives a metal weak moments that the real one lacks, so this one's may not be real."]}, "run_times": {"this_property": ["Our DFT code, r²SCAN+rVV10 single point with density of states (18 atoms, 150 k-points, 810-point k-mesh for the density of states, spin-polarised): 3.9 min on 16 vCPUs (Intel Xeon)."]}}